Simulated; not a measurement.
{"property": "segregation of a dopant, solute or vacancy to a planar fault", "host": "RuAl", "host_structure": "B2", "fault": "top of the slip by [0 0 1] on (1 1 0)", "guest": "Hf on a site of Al", "series": ["Guests on sites of Al at the top of the slip by [0 0 1] on (1 1 0) in B2 RuAl"], "definition": "A segregation energy is that of the cell with the guest at a site, less that with it at the reference, 9.5 Å from the fault's middle. A negative one means that the fault binds the guest. The crystal has slipped by 0.50 of the vector, where its energy is highest, so a negative one lowers the barrier to slip.", "method": "r²SCAN, with plane waves and PAW, in a fixed periodic cell of 120 sites, in which the faults lie 21 Å apart and the guest 8.4 Å from its images. The learned potential PET-MAD, which knows no charge, relaxed 15 starts, with the guest or its neighbours pushed off each site. r²SCAN relaxed every atom, from each ideal site, keeping each start's symmetry, with each atomic plane's centre held sideways. The plane waves faded out smoothly about a cutoff of 450 eV, with Gaussian smearing of 0.2 eV, and energies are taken to zero width. It was relaxed on 3×3×1 k-points, and its energy is on 9×8×3. The DFT code's search for lower electronic states ran on each final structure, on the coarser mesh, and included magnetic ones. PBEsol and RPBE repeated the main sites as single points on r²SCAN's structures, at 360 and 360 eV. The structures were scaled by 0.998 for PBEsol and 1.013 for RPBE, which brings the pure host to that functional's own volume. There is no spin–orbit coupling, and no vibration or temperature. Neighbours are listed out to 3.15 Å, or to 1.22 times the nearest one's distance if that is more.", "known_errors": "These segregation energies haven't been checked against measurements. Wider or longer cells, or denser k-meshes, moved the energies of ten substitutional solutes in nonmagnetic elemental metals by 0.005 eV (5%) on average, and at most by 0.02. Larger cells weren't tried in compounds. A search with three times the starts and no symmetry changed one of 13 cases drawn at random, none of them an interstitial, by over 0.01 eV. That was Ni in TiN, by 0.06, which can leave its site in several directions. A metal's expansion is an estimate, corrected by the finer mesh's stress and a guessed stiffness, and can differ by 0.05 Å from its relaxed structure's.", "doubts": ["Some of these results are doubtful; see the notes after them."], "segregation_energy_on_the_site_nearest_the_fault's_middle_eV": {"r2SCAN": 0.402, "PBEsol": 0.27, "RPBE": 0.278}, "agreement": "The methods agree on the sign. They span 0.132, or 42% of their mean size.", "lowest_site_near_the_fault": {"height_ang": -5.3, "segregation_energy_eV": {"r2SCAN": -0.02, "PBEsol": -0.007, "RPBE": -0.003}}, "sites": [{"height_ang": -1.22, "segregation_energy_eV": {"r2SCAN": 0.402, "PBEsol": 0.27, "RPBE": 0.278}, "r2SCAN": {"without_the_guest": {"neighbours_ang": "1 Ru at 2.441, 2 Ru at 2.470, 4 Ru at 2.602, 2 Al at 2.848, 2 Al at 2.983", "bader_charge_e": 1.98, "moment_muB": -0.01}, "neighbours_ang": "1 Ru at 2.528, 1 Ru at 2.662, 1 Ru at 2.670, 2 Ru at 2.699, 2 Ru at 2.704, 2 Al at 3.017, 2 Al at 3.027", "move_off_the_site_ang": 0.25, "bader_charge_e": 1.6, "moment_muB": -0.02, "segregation_on_the_coarser_mesh_eV": 0.398}}, {"height_ang": -3.13, "segregation_energy_eV": {"r2SCAN": 0.003, "PBEsol": -0.006, "RPBE": -0.009}, "r2SCAN": {"without_the_guest": {"neighbours_ang": "4 Ru at 2.584, 2 Ru at 2.595, 2 Ru at 2.675, 2 Al at 2.848, 2 Al at 2.983, 2 Al at 3.021", "bader_charge_e": 2.11, "moment_muB": -0.0}, "neighbours_ang": "4 Ru at 2.646, 2 Ru at 2.651, 2 Ru at 2.763, 2 Al at 2.906, 2 Al at 2.995, 2 Al at 3.012", "move_off_the_site_ang": 0.04, "bader_charge_e": 1.63, "moment_muB": -0.01, "segregation_on_the_coarser_mesh_eV": -0.027}}, {"height_ang": -5.3, "segregation_energy_eV": {"r2SCAN": -0.02, "PBEsol": -0.007, "RPBE": -0.003}, "r2SCAN": {"without_the_guest": {"neighbours_ang": "4 Ru at 2.580, 4 Ru at 2.584, 2 Al at 2.957, 2 Al at 2.983, 2 Al at 3.021", "bader_charge_e": 2.12, "moment_muB": 0.0}, "neighbours_ang": "5 Ru at 2.654, 3 Ru at 2.660, 2 Al at 2.973, 2 Al at 2.987, 2 Al at 3.033", "move_off_the_site_ang": 0.01, "bader_charge_e": 1.62, "moment_muB": -0.0, "segregation_on_the_coarser_mesh_eV": -0.06}}, {"height_ang": -7.37, "segregation_energy_eV": {"r2SCAN": -0.045}, "r2SCAN": {"without_the_guest": {"neighbours_ang": "6 Ru at 2.585, 2 Ru at 2.592, 2 Al at 2.957, 2 Al at 2.983, 2 Al at 3.002", "bader_charge_e": 2.11, "moment_muB": 0.0}, "neighbours_ang": "4 Ru at 2.655, 4 Ru at 2.668, 2 Al at 2.980, 2 Al at 2.987, 2 Al at 3.007", "move_off_the_site_ang": 0.01, "bader_charge_e": 1.62, "moment_muB": 0.0, "segregation_on_the_coarser_mesh_eV": -0.057}}, {"height_ang": -9.51, "role": "the reference", "stands_at_eV": 0.0, "r2SCAN": {"without_the_guest": {"neighbours_ang": "8 Ru at 2.582, 2 Al at 2.969, 2 Al at 2.983, 2 Al at 3.002", "bader_charge_e": 2.12, "moment_muB": -0.0}, "neighbours_ang": "6 Ru at 2.656, 2 Ru at 2.667, 4 Al at 2.988, 2 Al at 3.008", "move_off_the_site_ang": 0.01, "bader_charge_e": 1.62, "moment_muB": 0.0}}], "clean_fault_r2SCAN": {"energy_mJ_per_m2": 1130, "expansion_along_the_normal_ang": 0.31, "volume_for_each_site_ang3": 13.47}, "perfect_crystal_r2SCAN": {"space_group": "Pm-3m (221)", "unstrained_cell_to_which_the_indices_refer": {"a_ang": 2.983, "b_ang": 2.983, "c_ang": 2.983, "alpha": 90.0, "beta": 90.0, "gamma": 90.0}, "bulk_modulus_at_fixed_shape_and_sites_GPa": 220}, "structures_r2SCAN": {"about": "The atoms are those nearest the guest, in Å from it, with z along the fault's normal.", "cell_ang": [[0.0, 8.438, 0.0], [-8.95, 0.0, 0.0], [-1.492, 0.0, 21.407]], "at_a_height_of_-1.22_ang": ["Hf 0.000 0.000 0.000", "Ru -0.005 0.000 2.528", "Ru 1.489 0.000 -2.207", "Ru -1.496 0.000 -2.212", "Ru 1.580 2.188 0.031", "Ru 1.580 -2.188 0.031", "Ru -1.590 2.187 0.027", "Ru -1.590 -2.187 0.027", "Al -0.003 2.118 -2.148", "Al -0.003 -2.118 -2.148", "Al 3.013 0.000 -0.262", "Al -3.017 0.000 -0.264", "Al 1.496 2.119 2.492", "Al 1.496 -2.119 2.492", "Al -1.502 2.119 2.490", "Al -1.502 -2.119 2.490", "Ru 2.947 0.000 2.173", "Ru -2.955 0.000 2.172", "Al -0.006 4.219 -0.272", "Al 2.990 2.111 -2.202", "Al 2.990 -2.111 -2.202", "Al -2.997 2.110 -2.204", "Al -2.997 -2.110 -2.204", "Al -0.001 0.000 -4.326", "Ru -0.001 4.219 2.180", "Al 1.547 0.000 4.499", "Al -1.553 0.000 4.500"], "at_the_reference": ["Hf 0.000 0.000 0.000", "Ru -1.538 2.164 0.011", "Ru -1.538 -2.164 0.011", "Ru 1.538 2.164 0.011", "Ru 1.538 -2.164 0.011", "Ru 1.541 0.000 2.164", "Ru -1.542 0.000 2.164", "Ru -1.535 0.000 -2.180", "Ru 1.535 0.000 -2.182", "Al 0.001 2.119 -2.105", "Al 0.001 -2.119 -2.105", "Al 2.988 0.000 -0.013", "Al -2.989 0.000 -0.013", "Al -0.001 2.113 2.141", "Al -0.001 -2.113 2.141", "Al -0.001 4.219 -0.013", "Al 0.000 0.000 4.224", "Al 2.998 2.119 -2.111", "Al 2.998 -2.119 -2.111", "Al -2.998 2.119 -2.111", "Al -2.998 -2.119 -2.111", "Al 2.997 2.122 2.150", "Al 2.997 -2.122 2.150", "Al -2.998 2.122 2.151", "Al -2.998 -2.122 2.151", "Al -0.001 0.000 -4.260"]}, "notes_on_the_results": {"doubts": ["The two farthest sites differ by 0.045 eV, or 11% of the largest energy near the fault, so the reference is that uncertain.", "r²SCAN gave the host's atoms moments of up to 0.39 μB, though it isn't a magnet, and magnetised the fault even without a guest. It tends to overstate metals' magnetism.", "This is the straight path's top. Without a guest, a path that relaxes sideways is 9% lower in r²SCAN."]}, "run_times": ["r²SCAN relaxation of the perfect crystal, in the DFT code (2 atoms): 15 s on 8 vCPUs (AMD EPYC).", "r²SCAN single points of the perfect crystal, in the DFT code (20 atoms): 61 s on 8 vCPUs (AMD EPYC).", "r²SCAN relaxations and single points along a slip, in the DFT code (20 atoms): 681 s on 16 vCPUs (AMD EPYC).", "a search of a guest's sites and forms on the learned potential PET-MAD (120 atoms): 36 s on 16 vCPUs (Intel Xeon).", "r²SCAN runs of the wide cell without a guest, in the DFT code, 2 runs (120 atoms): 113 to 501 s each on 16 vCPUs (AMD EPYC 9R45, Intel Xeon).", "r²SCAN relaxation and single point of a guest at one site, in the DFT code, 5 runs (120 atoms): 3,381 to 5,368 s each on 32 vCPUs (AMD EPYC 9755, Intel Xeon).", "PBEsol search for the perfect crystal's volume, in the DFT code (2 atoms): 6 s on 8 vCPUs (AMD EPYC).", "PBEsol single points on r²SCAN's structures, in the DFT code, 4 runs (120 atoms): 462 to 774 s each on 32 vCPUs (AMD EPYC 9755).", "RPBE search for the perfect crystal's volume, in the DFT code (2 atoms): 9 s on 8 vCPUs (AMD EPYC).", "RPBE single points on r²SCAN's structures, in the DFT code, 3 runs (120 atoms): 499 to 704 s each on 32 vCPUs (AMD EPYC 9755).", "RPBE single points on r²SCAN's structures, in the DFT code (120 atoms): 29 s on one H100."]}